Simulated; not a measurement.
{"series": "Wet etching by OH⁻, with no further water molecules: Si–SiH₃, with OH or SiH₃ on the centre", "what_changes": "the number of SiH₃ groups on the centre", "about": "These values are gathered from the members' own records, and the series may have further members that aren't given here. A pair of members is compared in the methods that have both. The methods disagree on it if two put it in opposite orders, each by more than any stated margin, and it's otherwise too close to tell if one is within that margin. Signs are counted likewise. A percentage is null where the mean size is within the margin. Agreement between methods doesn't show that they're right.", "quantities": [{"quantity": "the free-energy barrier at 25 °C, in kJ/mol, as the largest rise from the separate reactants, their complex or an intermediate", "methods_and_checks": ["Each cluster is a free molecule, whose name gives the bond that breaks after a dash, or as atoms 1 and 2 of its SMILES, and one step's rate isn't a film's etch rate. The functionals' values are def2-TZVPD single points by PySCF 2.15.1, in SMD water unless another continuum is named, on B3LYP-D4's structures, which a learned potential proposed, and with B3LYP-D4's vibrations. Any CCSD(T) is Psi4 1.11's DLPNO, with MP2's correction to the basis limit and ωB97M-V's solvation. The separate reactants are the cluster alone, and the etchant with its waters, each at 1 mol/L but for water, which is pure. Every method's barrier is along the path whose top is the lowest found by ωB97M-V, though it may start from a minimum beside that path, and every method's highest free energy is on that same path, which needn't be the lowest by the other methods. These calculations missed their check against measurements. ωB97M-V's barriers are 13 kJ/mol (17%) off on average for molecules in water, and order 49 of 53 clearly different pairs rightly, but its differences are about as far off as the measured ones are large. Against films' etch rates it's 27 kJ/mol (30%) off for Si, Ge and their compounds, and 44 (54%) too low for metals' oxides. It orders only 24 of 35 clear pairs of films rightly, and wrongly makes nitride faster than silica in dilute HF, and Ge slower than Si in H₂O₂.", "The continuum alone hydrates a small ion too weakly, so with few waters the separate reactants lie too high, by tens of kJ/mol where there are none, and the levels above them are too low. The barrier can still be much higher, with so little water to carry a proton or hydrate the group that leaves.", "Water's own path also runs in such a bath, so a barrier above water's doesn't mean that this etchant slows the step."], "members": [{"member": "Si(OH)₃–SiH₃", "note": "Associative.", "ωB97M-V": 52.7, "PBE0-D3(BJ)": 59.1, "r²SCAN-D4": 57.9, "LC-ωPBE-D3(BJ)": 56.2, "CCSD(T)": 57.6, "ωB97M-V in C-PCM": 49.8}, {"member": "Si(SiH₃)(OH)₂–SiH₃", "note": "Associative.", "ωB97M-V": 52.3, "PBE0-D3(BJ)": 58.6, "r²SCAN-D4": 57.0, "LC-ωPBE-D3(BJ)": 56.0, "CCSD(T)": 59.0, "ωB97M-V in C-PCM": 47.8}, {"member": "Si(SiH₃)₂(OH)–SiH₃", "note": "Associative.", "ωB97M-V": 58.1, "PBE0-D3(BJ)": 66.7, "r²SCAN-D4": 65.8, "LC-ωPBE-D3(BJ)": 62.3, "CCSD(T)": 66.3, "ωB97M-V in C-PCM": 56.3}], "agreement": {"margin": 4.0, "all methods": {"on_each_member's_sign": {"agree": 3, "disagree": 0}, "on_each_pair's_order": {"agree": 2, "disagree": 0, "too_close_to_tell": 1}}, "PBE0-D3(BJ) against ωB97M-V": {"on_each_member's_sign": {"agree": 3, "disagree": 0}, "on_each_pair's_order": {"agree": 2, "disagree": 0, "too_close_to_tell": 1}, "mean_difference": 7.1, "mean_absolute_difference_as_percent_of_the_mean_size": 13.1, "mean_absolute_difference_in_changes_between_members_as_percent_of_their_mean_size": null}, "r²SCAN-D4 against ωB97M-V": {"on_each_member's_sign": {"agree": 3, "disagree": 0}, "on_each_pair's_order": {"agree": 2, "disagree": 0, "too_close_to_tell": 1}, "mean_difference": 5.87, "mean_absolute_difference_as_percent_of_the_mean_size": 10.8, "mean_absolute_difference_in_changes_between_members_as_percent_of_their_mean_size": null}, "LC-ωPBE-D3(BJ) against ωB97M-V": {"on_each_member's_sign": {"agree": 3, "disagree": 0}, "on_each_pair's_order": {"agree": 2, "disagree": 0, "too_close_to_tell": 1}, "mean_difference": 3.8, "mean_absolute_difference_as_percent_of_the_mean_size": 7.0, "mean_absolute_difference_in_changes_between_members_as_percent_of_their_mean_size": null}, "CCSD(T) against ωB97M-V": {"on_each_member's_sign": {"agree": 3, "disagree": 0}, "on_each_pair's_order": {"agree": 2, "disagree": 0, "too_close_to_tell": 1}, "mean_difference": 6.6, "mean_absolute_difference_as_percent_of_the_mean_size": 12.1, "mean_absolute_difference_in_changes_between_members_as_percent_of_their_mean_size": null}, "ωB97M-V in C-PCM against ωB97M-V": {"on_each_member's_sign": {"agree": 3, "disagree": 0}, "on_each_pair's_order": {"agree": 2, "disagree": 0, "too_close_to_tell": 1}, "mean_difference": -3.07, "mean_absolute_difference_as_percent_of_the_mean_size": 5.6, "mean_absolute_difference_in_changes_between_members_as_percent_of_their_mean_size": null}}}, {"quantity": "the path's highest free energy above the separate reactants at 25 °C, in kJ/mol", "methods_and_checks": ["Each cluster is a free molecule, whose name gives the bond that breaks after a dash, or as atoms 1 and 2 of its SMILES, and one step's rate isn't a film's etch rate. The functionals' values are def2-TZVPD single points by PySCF 2.15.1, in SMD water unless another continuum is named, on B3LYP-D4's structures, which a learned potential proposed, and with B3LYP-D4's vibrations. Any CCSD(T) is Psi4 1.11's DLPNO, with MP2's correction to the basis limit and ωB97M-V's solvation. The separate reactants are the cluster alone, and the etchant with its waters, each at 1 mol/L but for water, which is pure. Every method's barrier is along the path whose top is the lowest found by ωB97M-V, though it may start from a minimum beside that path, and every method's highest free energy is on that same path, which needn't be the lowest by the other methods. These calculations missed their check against measurements. ωB97M-V's barriers are 13 kJ/mol (17%) off on average for molecules in water, and order 49 of 53 clearly different pairs rightly, but its differences are about as far off as the measured ones are large. Against films' etch rates it's 27 kJ/mol (30%) off for Si, Ge and their compounds, and 44 (54%) too low for metals' oxides. It orders only 24 of 35 clear pairs of films rightly, and wrongly makes nitride faster than silica in dilute HF, and Ge slower than Si in H₂O₂.", "The continuum alone hydrates a small ion too weakly, so with few waters the separate reactants lie too high, by tens of kJ/mol where there are none, and the levels above them are too low. The barrier can still be much higher, with so little water to carry a proton or hydrate the group that leaves.", "Water's own path also runs in such a bath, so a barrier above water's doesn't mean that this etchant slows the step."], "members": [{"member": "Si(OH)₃–SiH₃", "ωB97M-V": -2.9, "PBE0-D3(BJ)": -1.0, "r²SCAN-D4": -7.0, "LC-ωPBE-D3(BJ)": 3.2, "CCSD(T)": 0.7, "ωB97M-V in C-PCM": -26.7}, {"member": "Si(SiH₃)(OH)₂–SiH₃", "ωB97M-V": -3.3, "PBE0-D3(BJ)": -1.9, "r²SCAN-D4": -9.3, "LC-ωPBE-D3(BJ)": 4.0, "CCSD(T)": 1.6, "ωB97M-V in C-PCM": -29.8}, {"member": "Si(SiH₃)₂(OH)–SiH₃", "ωB97M-V": 4.8, "PBE0-D3(BJ)": 7.6, "r²SCAN-D4": 0.1, "LC-ωPBE-D3(BJ)": 12.7, "CCSD(T)": 10.7, "ωB97M-V in C-PCM": -20.1}], "agreement": {"margin": 4.0, "all methods": {"on_each_member's_sign": {"agree": 0, "disagree": 1, "too_close_to_tell": 2}, "on_each_pair's_order": {"agree": 2, "disagree": 0, "too_close_to_tell": 1}}, "PBE0-D3(BJ) against ωB97M-V": {"on_each_member's_sign": {"agree": 1, "disagree": 0, "too_close_to_tell": 2}, "on_each_pair's_order": {"agree": 2, "disagree": 0, "too_close_to_tell": 1}, "mean_difference": 2.03, "mean_absolute_difference_as_percent_of_the_mean_size": null, "mean_absolute_difference_in_changes_between_members_as_percent_of_their_mean_size": 17.3}, "r²SCAN-D4 against ωB97M-V": {"on_each_member's_sign": {"agree": 0, "disagree": 0, "too_close_to_tell": 3}, "on_each_pair's_order": {"agree": 2, "disagree": 0, "too_close_to_tell": 1}, "mean_difference": -4.93, "mean_absolute_difference_as_percent_of_the_mean_size": null, "mean_absolute_difference_in_changes_between_members_as_percent_of_their_mean_size": 23.5}, "LC-ωPBE-D3(BJ) against ωB97M-V": {"on_each_member's_sign": {"agree": 1, "disagree": 0, "too_close_to_tell": 2}, "on_each_pair's_order": {"agree": 2, "disagree": 0, "too_close_to_tell": 1}, "mean_difference": 7.1, "mean_absolute_difference_as_percent_of_the_mean_size": null, "mean_absolute_difference_in_changes_between_members_as_percent_of_their_mean_size": 22.2}, "CCSD(T) against ωB97M-V": {"on_each_member's_sign": {"agree": 1, "disagree": 0, "too_close_to_tell": 2}, "on_each_pair's_order": {"agree": 2, "disagree": 0, "too_close_to_tell": 1}, "mean_difference": 4.8, "mean_absolute_difference_as_percent_of_the_mean_size": null, "mean_absolute_difference_in_changes_between_members_as_percent_of_their_mean_size": 28.4}, "ωB97M-V in C-PCM against ωB97M-V": {"on_each_member's_sign": {"agree": 0, "disagree": 1, "too_close_to_tell": 2}, "on_each_pair's_order": {"agree": 2, "disagree": 0, "too_close_to_tell": 1}, "mean_difference": -25.1, "mean_absolute_difference_as_percent_of_the_mean_size": null, "mean_absolute_difference_in_changes_between_members_as_percent_of_their_mean_size": 33.3}}}]}